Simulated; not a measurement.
{"formula": "Y5Ga2B8", "space_group": "P4/mbm", "property": "orbital make-up of the electronic states", "method": {"name": "r²SCAN, with Löwdin's projections of the states", "program": "our DFT code", "known_error": "In our tests on 61 crystals, our DFT code and VASP agreed within 0.05 eV on a centre and 1 point on a share nine times in ten, but another choice of orbitals often changes a share by 10 to 60% of itself, and typically moves a centre by 0.1 eV, or by 0.3 for an early metal's d and 0.7 for a metal's p."}, "notes": ["Our DFT code projects the states on free atoms' orbitals, made orthogonal by Löwdin's method, and our own script averages over energy, so counts and shares are approximate.", "A shell's centre is the mean energy of the middle 80% of its filled states, over all its element's atoms, and its marks are the means around their 10% and 90% points. Its count includes its share of the bonds, so a formally empty shell has one too.", "Energies are from the Fermi level, and states are counted down to −17 eV. A shell may have gaps between its marks, so its centre is a mean and needn't be a level. Weight in a distant band can pull a mark far out, and the centre too.", "Densities of states are of both spins, and are converged to about 5%, except beside narrow peaks and in dips. Those at the Fermi level are averaged over about 0.1 eV, so beside a steep edge they take in its tail.", "The rest of the states lies in shells that aren't named, such as most elements' outer s, or in no orbital, as between the atoms. Most metals' empty p shells aren't projected on, so their neighbours' counts and shares take in part of that weight.", "The d shell of Y is wide enough to take in part of the neighbours' states, so its weight in the filled states and at the Fermi level can be too high."], "values": {"filled_shells": {"Y 4d": {"electrons_per_atom": 2.0, "centre_eV": -2.53, "lower_mark_eV": -7.5, "upper_mark_eV": -0.4}, "Ga 4s": {"electrons_per_atom": 1.1, "centre_eV": -6.32, "lower_mark_eV": -7.8, "upper_mark_eV": -3.7}, "Ga 4p": {"electrons_per_atom": 2.3, "centre_eV": -1.76, "lower_mark_eV": -5.1, "upper_mark_eV": -0.3}, "B 2p": {"electrons_per_atom": 2.4, "centre_eV": -4.66, "lower_mark_eV": -10.2, "upper_mark_eV": -1.5}}, "states_at_the_fermi_level_per_eV_per_atom": 0.41, "mean_states_per_eV_per_atom_in_ranges_from_the_fermi_level": {"−1.5 to 0 eV": 0.37, "−0.3 to 0 eV": 0.41, "0 to 0.3 eV": 0.33, "0 to 1.5 eV": 0.28}, "shares_at_the_fermi_level_percent": {"Y 4d": 51, "Ga 4p": 22, "B 2p": 22, "Ga 4s": 1, "the rest": 4}, "states_at_the_fermi_level_per_eV_per_atom_of_its_element": {"Y 4d": 0.62, "Ga 4s": 0.02, "Ga 4p": 0.68, "B 2p": 0.17}}, "structure": {"cell": {"a": 7.255, "c": 8.242}, "sites": [["Y", "2a", 0, 0, 0], ["Y", "8k", 0.182, 0.682, 0.281], ["Ga", "4g", 0.3836, 0.8836, 0], ["B", "4e", 0, 0, 0.3404], ["B", "4h", 0.4086, 0.9086, 0.5], ["B", "8j", 0.0401, 0.1713, 0.5]], "relaxed_in": "r²SCAN", "starting_structure": "a guess, made by putting other elements into another crystal's structure, and relaxing or resizing it with learned potentials"}, "ground_state": {"method": "r²SCAN", "program": "our DFT code", "energy_above_hull_meV_per_atom": 8, "magnetic_order": "none"}, "notes_on_the_results": {"notes": ["Within 1.5 eV of the Fermi level the density of states, per eV and atom and averaged over about 0.1 eV, is highest (0.51) at −1.05 eV. It stays above half of that from −2.68 to +0.53 eV, which reaches beyond those 1.5 eV. Within 1.5 eV of the Fermi level it is lowest (0.071) at +0.75 eV."]}, "run_times": {"this_property": ["Our DFT code, r²SCAN single point with density of states (30 atoms, 5×5×5 k-mesh, 648-point k-mesh for the density of states): 37 s on 16 vCPUs (Intel Xeon)."]}}